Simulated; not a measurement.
{"subject": "Diffusion of W along the Σ3 (111)[1-10] symmetric tilt boundary of Ir (fcc)", "series": ["Solutes and the host's own atoms diffusing along the Σ3 (111)[1-10] symmetric tilt boundary of Ir (fcc), in which the moving element changes", "Diffusion of W along grain boundaries of Ir (fcc), in which the boundary changes", "Diffusion of W along the Σ3 (111)[1-10] symmetric tilt boundary of metals, in which the host changes"], "method": "Plane-wave PAW r²SCAN, at a cutoff of 570 eV, with no spin–orbit coupling, zero-point energy, tunnelling or entropy. The periodic cell has 144 sites and one defect, 9.4 Å from its images. Its size is fixed, as are the atoms at its second boundary, 13.3 Å away. The perfect crystal's cell has 108 sites, and meshes that are about as dense. A learned potential proposed the defect's forms and the hops between them, some of several atoms at once, within about 4.5 Å of the boundary. An optimiser of ours then relaxed on r²SCAN's forces the forms that might be lowest, and the forms and saddles of the lowest routes, aiming at 0.03 eV/Å, on 6 k-points and with a Gaussian smearing of 0.25 eV. Those runs had no spin. Hops in which atoms pass from site to site in a ring round the cell were left out. Each relaxed hop was traced from end to end, in steps that move no atom by more than about 1 Å, so a short one may have no points but its ends and its top. No frequencies were calculated. Each energy is a single point on 30 k-points, with a search for lower electronic states, extrapolated from a smearing of 0.15 eV. There the program solves a few k-points and interpolates to the rest, and the search's trials take a coarser mesh. The other methods are such single points on r²SCAN's deciding structures, on 30 k-points, scaled to their own volume of Ir: PBEsol (330 eV, lengths × 0.9959) and RPBE (330 eV, lengths × 1.011). Lengths, charges and moments are r²SCAN's. A route is a chain of hops that carries W on without end, at least partly along the named direction, and its migration barrier is its highest point over that defect's lowest form. A guest and its vacancy or extra atom travel together, within about half the cell's width, so routes on which they part are left out. Each activation energy counts from the lowest state in its own cell, so where the boundary binds the mover it can have a higher one than the crystal and still carry more. An activation energy adds the cost of forming that defect from the lowest state of W in the same cell, with the host's atoms taken from or given to the perfect crystal.", "known_errors": "In random cases without a gap, a second search, twice as hard and on another potential, changed the easiest direction's value by 0.03 eV on average (2% of the mean value), and by over 0.1 eV in 4 of 32, and the other direction's by 0.02 eV on average (1% of the mean value), and by over 0.1 eV in 3 of 32. In tests, mostly of metals' grain boundaries, a new search in a cell of about twice the area changed the easiest direction's value by 0.15 eV on average (8% of the mean value), and by over 0.1 eV in 7 of 12, and the other direction's by 0.13 eV on average (6% of the mean value), and by over 0.1 eV in 3 of 11. One ordered boundary or interface at 0 K isn't a real one, which is more disordered and has many routes.", "lab_check": "This sort missed its lab check, of activation energies in metals. Differences between guests in one metal were off by 0.41 eV, or 148% of their measured size. Differences between metals' self-diffusion were off by 0.50 eV, or 54% of their measured size. Most guests' measurements are of the triple product, which includes segregation, and were compared with the route's top over the guest in the perfect crystal. The median of three of our higher-energy boundaries stood for a polycrystal. Each was taken in its easiest direction, though a real polycrystal needs the harder ones too.", "clean_boundary": {"method": "r²SCAN", "crystal": "fcc", "sigma": 3, "disorientation_deg": 60.0, "excess_volume_A": 0.0, "work_of_separation_J_m2": 4.87, "roomiest_hole_radius_A": 1.93, "roomiest_hole_radius_in_the_bulk_A": 1.92, "repeat_in_coincidence_cells": 1, "found_by": "A search of 3,887 trials on interatomic potentials, ranked by the learned PET-MAD, varied the grains' slide, the boundary's number of atoms and its repeat, at the crystal's composition. r²SCAN relaxed the lowest candidates, and this is the lowest of those that ended soundly, or the simplest that ties with it."}, "in_the_perfect_crystal": [{"defect": "W on a site", "searched": {"PET-MAD": {"starts": 5, "forms": 1}, "r²SCAN": {"forms": 1}}, "forms": [{"form": "A", "W": {"neighbours_A": {"Ir": [2.7, 2.7, 2.7, 2.7, 2.7, 2.7, 2.7, 2.7, 2.7, 2.7, 2.7, 2.7]}, "next_atom_beyond_those_A": 3.85, "Voronoi_volume_A3": 14.0, "from_the_nearest_Ir_site_A": 0.0, "Bader_charge_e": 1.37}, "over_the_lowest_form_eV": {"r²SCAN": 0.0}}], "lowest_form_over_the_lowest_state_of_W_here_eV": {"r²SCAN": 0.0, "PBEsol": 0.0, "RPBE": 0.0}}, {"defect": "W in place of Ir, with one Ir vacancy", "searched": {"PET-MAD": {"starts": 20, "forms": 6, "paths": 12}, "r²SCAN": {"forms": 3, "paths": 2}}, "forms": [{"form": "A", "W": {"neighbours_A": {"Ir": [2.68, 2.68, 2.68, 2.68, 2.71, 2.71, 2.71, 2.72, 2.72, 2.72, 2.72, 2.76]}, "next_atom_beyond_those_A": 3.82, "Voronoi_volume_A3": 14.0, "from_the_nearest_Ir_site_A": 0.04, "Bader_charge_e": 1.38}, "emptiest_Ir_site_before_it_was_emptied": {"neighbours_A": {"Ir": [2.72, 2.72, 2.72, 2.72, 2.72, 2.72, 2.72, 2.72, 2.72, 2.72, 2.72, 2.72]}, "next_atom_beyond_those_A": 3.84, "Voronoi_volume_A3": 14.2}, "nearest_atom_to_that_site_now_A": 2.68, "W_to_that_A": 5.39, "over_the_lowest_form_eV": {"r²SCAN": 0.0}}, {"form": "B", "W": {"neighbours_A": {"Ir": [2.7, 2.7, 2.7, 2.7, 2.7, 2.7, 2.7, 2.71, 2.71, 2.71, 2.71, 2.71]}, "next_atom_beyond_those_A": 3.84, "Voronoi_volume_A3": 14.0, "from_the_nearest_Ir_site_A": 0.0, "Bader_charge_e": 1.37}, "emptiest_Ir_site_before_it_was_emptied": {"neighbours_A": {"Ir": [2.72, 2.72, 2.72, 2.72, 2.72, 2.72, 2.72, 2.72, 2.72, 2.72, 2.72, 2.72]}, "next_atom_beyond_those_A": 3.84, "Voronoi_volume_A3": 14.2}, "nearest_atom_to_that_site_now_A": 2.66, "W_to_that_A": 7.19, "over_the_lowest_form_eV": {"r²SCAN": 0.06}}, {"form": "C", "W": {"neighbours_A": {"Ir": [2.66, 2.66, 2.66, 2.66, 2.69, 2.7, 2.71, 2.73, 2.73, 2.73, 2.73]}, "next_atom_beyond_those_A": 3.78, "Voronoi_volume_A3": 14.9, "from_the_nearest_Ir_site_A": 0.05, "Bader_charge_e": 1.37}, "emptiest_Ir_site_before_it_was_emptied": {"neighbours_A": {"Ir": [2.72, 2.72, 2.72, 2.72, 2.72, 2.72, 2.72, 2.72, 2.72, 2.72, 2.72, 2.72]}, "next_atom_beyond_those_A": 3.84, "Voronoi_volume_A3": 14.2}, "nearest_atom_to_that_site_now_A": 2.67, "W_to_that_A": 2.67, "over_the_lowest_form_eV": {"r²SCAN": 0.25}}], "lowest_form_over_the_lowest_state_of_W_here_eV": {"r²SCAN": 1.58, "PBEsol": 1.82, "RPBE": 1.5}, "main_hops": [{"hop": 1, "between_forms": ["C", "C"], "atoms_that_move_A": [["W", 2.62]], "W_at_the_top": {"neighbours_A": {"Ir": [2.46, 2.47, 2.47, 2.47, 2.93, 2.93, 2.93, 2.93]}, "next_atom_beyond_those_A": 3.59, "Voronoi_volume_A3": 17.6, "Bader_charge_e": 1.36}, "top_over_its_two_ends_eV": {"r²SCAN": [3.04, 3.04]}, "top_over_the_lowest_form_eV": {"r²SCAN": 3.29}}], "lowest_route_in_any_direction": {"hops_in_a_repeat": 4, "repeat_A": 2.72, "highest_hop": 1, "migration_barrier_eV": {"r²SCAN": 3.29, "PBEsol": 3.34, "RPBE": 3.08}}}, {"defect": "W as an interstitial, or on a site beside an interstitial Ir atom", "not_calculated": "The learned potential put this defect's forms, and any routes that it found, over 1 eV above another's."}], "at_the_boundary": [{"defect": "W on a site", "searched": {"PET-MAD": {"starts": 15, "forms": 3}, "r²SCAN": {"forms": 3}}, "forms": [{"form": "A", "W": {"height_A": 2.2, "neighbours_A": {"Ir": [2.69, 2.7, 2.7, 2.7, 2.7, 2.7, 2.7, 2.7, 2.7, 2.72, 2.72, 2.72]}, "next_atom_beyond_those_A": 3.84, "Voronoi_volume_A3": 14.0, "from_the_nearest_Ir_site_A": 0.03, "Bader_charge_e": 1.37}, "over_the_lowest_form_eV": {"r²SCAN": 0.0}}, {"form": "B", "W": {"height_A": 0.0, "neighbours_A": {"Ir": [2.69, 2.69, 2.69, 2.7, 2.7, 2.7, 2.71, 2.71, 2.71, 2.71, 2.71, 2.72]}, "next_atom_beyond_those_A": 3.85, "Voronoi_volume_A3": 14.0, "from_the_nearest_Ir_site_A": 0.0, "Bader_charge_e": 1.35}, "over_the_lowest_form_eV": {"r²SCAN": 0.02}}], "lowest_form_over_the_lowest_state_of_W_here_eV": {"r²SCAN": 0.0, "PBEsol": 0.0, "RPBE": 0.0}}, {"defect": "W in place of Ir, with one Ir vacancy", "searched": {"PET-MAD": {"starts": 59, "forms": 28, "paths": 48}, "r²SCAN": {"forms": 3, "paths": 3}}, "forms": [{"form": "A", "W": {"height_A": 0.0, "neighbours_A": {"Ir": [2.68, 2.68, 2.68, 2.68, 2.69, 2.69, 2.73, 2.73, 2.73, 2.75, 2.75, 2.75]}, "next_atom_beyond_those_A": 3.85, "Voronoi_volume_A3": 14.1, "from_the_nearest_Ir_site_A": 0.0, "Bader_charge_e": 1.39}, "emptiest_Ir_site_before_it_was_emptied": {"height_A": 0.0, "neighbours_A": {"Ir": [2.72, 2.72, 2.72, 2.72, 2.72, 2.72, 2.73, 2.73, 2.73, 2.73, 2.73, 2.73]}, "next_atom_beyond_those_A": 3.85, "Voronoi_volume_A3": 14.3}, "nearest_atom_to_that_site_now_A": 2.68, "W_to_that_A": 5.44, "over_the_lowest_form_eV": {"r²SCAN": 0.0}}, {"form": "B", "W": {"height_A": 0.0, "neighbours_A": {"Ir": [2.66, 2.66, 2.68, 2.68, 2.68, 2.68, 2.71, 2.71, 2.73, 2.74, 2.75]}, "next_atom_beyond_those_A": 3.78, "Voronoi_volume_A3": 15.0, "from_the_nearest_Ir_site_A": 0.05, "Bader_charge_e": 1.35}, "emptiest_Ir_site_before_it_was_emptied": {"height_A": 0.0, "neighbours_A": {"Ir": [2.72, 2.72, 2.72, 2.72, 2.72, 2.72, 2.73, 2.73, 2.73, 2.73, 2.73, 2.73]}, "next_atom_beyond_those_A": 3.85, "Voronoi_volume_A3": 14.3}, "nearest_atom_to_that_site_now_A": 2.66, "W_to_that_A": 2.67, "over_the_lowest_form_eV": {"r²SCAN": 0.36}}], "lowest_form_over_the_lowest_state_of_W_here_eV": {"r²SCAN": 1.15, "PBEsol": 1.41, "RPBE": 1.11}, "main_hops": [{"hop": 1, "between_forms": ["B", "B"], "atoms_that_move_A": [["W", 2.62]], "W_at_the_top": {"height_A": 0.0, "neighbours_A": {"Ir": [2.4, 2.49, 2.49, 2.53, 2.83, 2.84, 2.84, 2.84]}, "next_atom_beyond_those_A": 3.47, "Voronoi_volume_A3": 17.3, "Bader_charge_e": 1.37}, "top_over_its_two_ends_eV": {"r²SCAN": [2.58, 2.58]}, "top_over_the_lowest_form_eV": {"r²SCAN": 2.95}}], "lowest_route_along_[1-10]": {"hops_in_a_repeat": 4, "repeat_A": {"[1-10]": 2.72, "[11-2]": 0.0}, "highest_hop": 1, "migration_barrier_eV": {"r²SCAN": 2.95, "PBEsol": 3.0, "RPBE": 2.76}}, "lowest_route_along_[11-2]": {"hops_in_a_repeat": 4, "repeat_A": {"[1-10]": 1.36, "[11-2]": 2.36}, "highest_hop": 1, "migration_barrier_eV": {"r²SCAN": 2.95, "PBEsol": 3.0, "RPBE": 2.76}}}, {"defect": "W as an interstitial, or on a site beside an interstitial Ir atom", "not_calculated": "The learned potential put this defect's forms, and any routes that it found, over 1 eV above another's."}], "result": {"in the perfect crystal": {"carried_in_r²SCAN_by": "W in place of Ir, with one Ir vacancy", "activation_energy_eV": {"r²SCAN": 4.87, "PBEsol": 5.16, "RPBE": 4.58}}, "along [1-10]": {"carried_in_r²SCAN_by": "W in place of Ir, with one Ir vacancy", "activation_energy_eV": {"r²SCAN": 4.1, "PBEsol": 4.41, "RPBE": 3.87}}, "along [11-2]": {"carried_in_r²SCAN_by": "W in place of Ir, with one Ir vacancy", "activation_energy_eV": {"r²SCAN": 4.1, "PBEsol": 4.41, "RPBE": 3.87}}, "segregation_energy_eV_negative_if_bound": {"r²SCAN": -0.08, "PBEsol": -0.08, "RPBE": -0.07}, "easiest_top_over_the_lowest_state_in_the_perfect_crystal_eV": {"r²SCAN": 4.01, "PBEsol": 4.32, "RPBE": 3.8}, "easiest_direction_less_the_perfect_crystal_eV": {"r²SCAN": -0.77, "PBEsol": -0.76, "RPBE": -0.71}, "agreement": "The methods agree on the sign. In r²SCAN, PBEsol and RPBE the activation energy is lower along the boundary. They span 0.06 eV, or 8% of the largest.", "with_the_segregation_energy_counted": {"about": "That difference plus the segregation energy is the change in the activation energy of the flux of W, while it's dilute and in equilibrium with the perfect crystal. A strongly bound one soon fills its sites, and then gains less.", "easiest_direction_less_the_perfect_crystal_eV": {"r²SCAN": -0.85, "PBEsol": -0.84, "RPBE": -0.78}, "agreement": "The methods agree on the sign. In r²SCAN, PBEsol and RPBE that flux has a lower activation energy along the boundary. They span 0.07 eV, or 8% of the largest."}, "log10_rates": {"about": "The common logarithm of (kT/h) exp(−E/kT), per second, with that activation energy as E. The prefactor is assumed, and entropies and correlation are left out, so it may be off by a few powers of ten.", "at_100_C": {"easiest direction": {"r²SCAN": -42.5, "PBEsol": -46.7, "RPBE": -39.4, "spread": 7.3}, "perfect crystal": {"r²SCAN": -52.9, "PBEsol": -56.8, "RPBE": -49.0, "spread": 7.8}}, "at_400_C": {"easiest direction": {"r²SCAN": -17.5, "PBEsol": -19.9, "RPBE": -15.8, "spread": 4.1}, "perfect crystal": {"r²SCAN": -23.3, "PBEsol": -25.5, "RPBE": -21.1, "spread": 4.4}}}}, "structures": {"of": "W in place of Ir, with one Ir vacancy, at the boundary, relaxed in r²SCAN", "cell_A": [[8.1564, -4.7091, 0.0], [8.1564, 4.7091, 0.0], [0.0, 0.0, 26.646]], "boundary_at_z_A": 13.32, "symbols": "Ir Ir Ir Ir Ir Ir Ir Ir Ir Ir Ir Ir Ir Ir Ir Ir Ir Ir Ir Ir Ir Ir Ir Ir Ir Ir Ir Ir Ir Ir Ir Ir Ir Ir Ir Ir Ir Ir Ir Ir Ir Ir Ir Ir Ir Ir Ir Ir Ir Ir Ir Ir Ir Ir Ir Ir Ir Ir Ir Ir Ir Ir Ir Ir Ir Ir Ir Ir Ir Ir Ir Ir Ir Ir Ir Ir Ir Ir Ir Ir Ir Ir Ir Ir Ir Ir Ir Ir Ir Ir Ir Ir Ir Ir Ir Ir Ir Ir Ir Ir Ir Ir Ir Ir Ir Ir Ir Ir Ir Ir Ir Ir Ir Ir Ir Ir Ir Ir Ir Ir Ir Ir Ir Ir Ir Ir Ir Ir Ir Ir Ir Ir Ir Ir Ir Ir Ir Ir Ir Ir Ir Ir W", "lowest_form_A": [[0.68, 1.18, 0.0], [3.4, 1.18, 0.0], [4.76, 3.53, 0.0], [4.76, -1.18, 0.0], [6.12, 1.18, 0.0], [7.48, 3.53, 0.0], [7.48, -1.18, 0.0], [8.84, 1.18, 0.0], [10.2, 3.53, 0.0], [10.2, -1.18, 0.0], [11.56, 1.18, 0.0], [14.27, 1.18, 0.0], [2.04, 0.39, 2.23], [2.04, 1.96, 4.44], [0.68, 1.18, 6.68], [2.04, 0.4, 8.9], [2.03, 1.96, 11.14], [2.03, 1.96, 15.51], [2.04, 0.4, 17.74], [0.68, 1.18, 19.97], [2.04, 1.96, 22.2], [2.04, 0.39, 24.41], [4.76, 0.39, 2.23], [4.76, 1.96, 4.44], [3.4, 1.18, 6.67], [4.76, 0.4, 8.9], [4.78, 1.96, 11.13], [3.43, 1.16, 13.32], [4.78, 1.96, 15.52], [4.76, 0.4, 17.75], [3.4, 1.18, 19.98], [4.76, 1.96, 22.2], [4.76, 0.39, 24.42], [6.12, 2.75, 2.23], [6.12, 4.32, 4.45], [4.76, 3.53, 6.66], [6.12, 2.74, 8.9], [6.11, 4.29, 11.11], [4.77, 3.52, 13.32], [6.11, 4.29, 15.53], [6.12, 2.74, 17.75], [4.76, 3.53, 19.98], [6.12, 4.32, 22.2], [6.12, 2.75, 24.42], [6.12, -1.96, 2.23], [6.12, -0.39, 4.44], [4.76, -1.18, 6.66], [6.1, -1.95, 8.87], [6.11, -0.37, 11.13], [4.77, -1.16, 13.32], [6.11, -0.37, 15.52], [6.1, -1.95, 17.77], [4.76, -1.18, 19.98], [6.12, -0.39, 22.2], [6.12, -1.96, 24.41], [7.48, 0.39, 2.23], [7.48, 1.96, 4.44], [6.12, 1.18, 6.67], [7.47, 0.39, 8.9], [7.46, 1.95, 11.13], [7.46, 1.95, 15.52], [7.47, 0.39, 17.75], [6.12, 1.18, 19.97], [7.48, 1.96, 22.2], [7.48, 0.39, 24.42], [8.84, 2.75, 2.23], [8.84, 4.32, 4.45], [7.48, 3.53, 6.67], [8.84, 2.73, 8.87], [8.84, 4.33, 11.14], [7.45, 3.51, 13.32], [8.84, 4.33, 15.51], [8.84, 2.73, 17.77], [7.48, 3.53, 19.98], [8.84, 4.32, 22.2], [8.84, 2.75, 24.41], [8.84, -1.96, 2.23], [8.84, -0.39, 4.45], [7.48, -1.18, 6.67], [8.83, -1.96, 8.91], [8.82, -0.37, 11.11], [7.47, -1.14, 13.32], [8.82, -0.38, 15.53], [8.83, -1.96, 17.74], [7.48, -1.18, 19.98], [8.84, -0.39, 22.2], [8.84, -1.96, 24.41], [10.2, 0.39, 2.23], [10.2, 1.96, 4.44], [8.84, 1.17, 6.66], [10.2, 0.39, 8.9], [10.19, 1.97, 11.11], [8.82, 1.18, 13.32], [10.19, 1.97, 15.54], [10.19, 0.39, 17.75], [8.84, 1.17, 19.98], [10.2, 1.96, 22.2], [10.2, 0.39, 24.41], [11.56, 2.75, 2.23], [11.56, 4.31, 4.45], [10.19, 3.53, 6.68], [11.56, 2.75, 8.9], [11.58, 4.32, 11.11], [10.21, 3.53, 13.32], [11.58, 4.32, 15.53], [11.56, 2.75, 17.75], [10.19, 3.53, 19.97], [11.56, 4.31, 22.2], [11.55, 2.75, 24.41], [11.56, -1.96, 2.23], [11.56, -0.39, 4.44], [10.2, -1.18, 6.68], [11.57, -1.96, 8.87], [11.55, -0.4, 11.1], [10.19, -1.17, 13.32], [11.55, -0.4, 15.54], [11.57, -1.96, 17.77], [10.2, -1.18, 19.97], [11.56, -0.39, 22.2], [11.55, -1.96, 24.41], [12.92, 0.39, 2.23], [12.92, 1.96, 4.44], [11.56, 1.18, 6.67], [12.92, 0.39, 8.9], [12.93, 1.97, 11.1], [11.56, 1.18, 13.32], [12.93, 1.96, 15.54], [12.92, 0.39, 17.75], [11.56, 1.18, 19.98], [12.92, 1.96, 22.2], [12.91, 0.39, 24.41], [15.63, 0.39, 2.23], [15.63, 1.96, 4.45], [14.28, 1.18, 6.68], [15.64, 0.39, 8.91], [15.64, 1.95, 11.14], [14.27, 1.17, 13.32], [15.64, 1.95, 15.51], [15.64, 0.39, 17.74], [14.28, 1.18, 19.97], [15.64, 1.96, 22.2], [15.63, 0.39, 24.41], [0.68, 1.18, 13.32]], "top_of_the_easiest_route_A": [[0.68, 1.18, 0.0], [3.4, 1.18, 0.0], [4.76, 3.53, 0.0], [4.76, -1.18, 0.0], [6.12, 1.18, 0.0], [7.48, 3.53, 0.0], [7.48, -1.18, 0.0], [8.84, 1.18, 0.0], [10.2, 3.53, 0.0], [10.2, -1.18, 0.0], [11.56, 1.18, 0.0], [14.27, 1.18, 0.0], [2.04, 0.39, 2.23], [2.04, 1.96, 4.44], [0.68, 1.17, 6.67], [2.04, 0.39, 8.89], [2.04, 2.02, 11.06], [2.04, 2.02, 15.59], [2.04, 0.4, 17.75], [0.68, 1.17, 19.98], [2.04, 1.96, 22.21], [2.04, 0.39, 24.42], [4.76, 0.39, 2.23], [4.76, 1.96, 4.44], [3.4, 1.17, 6.67], [4.75, 0.39, 8.91], [4.76, 1.97, 11.12], [4.76, 1.97, 15.53], [4.74, 0.39, 17.73], [3.4, 1.17, 19.98], [4.76, 1.96, 22.2], [4.76, 0.39, 24.42], [6.12, 2.75, 2.23], [6.12, 4.32, 4.44], [4.76, 3.53, 6.66], [6.13, 2.75, 8.89], [6.14, 4.33, 11.11], [4.76, 3.48, 13.32], [6.14, 4.33, 15.53], [6.12, 2.75, 17.75], [4.76, 3.53, 19.98], [6.12, 4.32, 22.2], [6.12, 2.75, 24.41], [6.12, -1.96, 2.23], [6.12, -0.39, 4.44], [4.76, -1.18, 6.68], [6.11, -1.96, 8.89], [6.1, -0.38, 11.11], [4.78, -1.16, 13.32], [6.1, -0.38, 15.53], [6.11, -1.96, 17.75], [4.76, -1.18, 19.97], [6.12, -0.39, 22.2], [6.12, -1.96, 24.41], [7.48, 0.39, 2.23], [7.48, 1.96, 4.44], [6.12, 1.17, 6.67], [7.47, 0.39, 8.89], [7.48, 1.98, 11.1], [6.11, 1.16, 13.32], [7.48, 1.98, 15.54], [7.47, 0.4, 17.75], [6.12, 1.17, 19.98], [7.48, 1.96, 22.2], [7.48, 0.39, 24.41], [8.84, 2.75, 2.23], [8.84, 4.32, 4.44], [7.47, 3.53, 6.68], [8.85, 2.74, 8.89], [8.85, 4.38, 11.2], [7.46, 3.55, 13.32], [8.85, 4.38, 15.45], [8.85, 2.74, 17.76], [7.47, 3.53, 19.97], [8.84, 4.32, 22.2], [8.84, 2.75, 24.41], [8.84, -1.96, 2.23], [8.84, -0.39, 4.44], [7.47, -1.18, 6.66], [8.82, -1.96, 8.86], [8.82, -0.4, 11.1], [7.48, -1.23, 13.32], [8.82, -0.4, 15.55], [8.82, -1.96, 17.79], [7.47, -1.18, 19.98], [8.84, -0.39, 22.2], [8.84, -1.96, 24.42], [10.2, 0.39, 2.23], [10.2, 1.96, 4.44], [8.84, 1.18, 6.67], [10.2, 0.38, 8.88], [10.2, 1.93, 11.08], [8.81, 1.13, 13.32], [10.2, 1.93, 15.56], [10.2, 0.38, 17.77], [8.84, 1.18, 19.97], [10.2, 1.96, 22.2], [10.2, 0.39, 24.41], [11.56, 2.75, 2.23], [11.56, 4.32, 4.44], [10.2, 3.53, 6.66], [11.54, 2.74, 8.89], [11.54, 4.38, 11.2], [10.2, 3.29, 13.32], [11.54, 4.38, 15.45], [11.54, 2.74, 17.76], [10.2, 3.53, 19.98], [11.56, 4.32, 22.2], [11.55, 2.75, 24.41], [11.56, -1.96, 2.23], [11.56, -0.39, 4.44], [10.2, -1.18, 6.65], [11.57, -1.96, 8.86], [11.57, -0.4, 11.1], [10.2, -1.2, 13.32], [11.58, -0.4, 15.55], [11.57, -1.96, 17.79], [10.2, -1.18, 20.0], [11.56, -0.39, 22.2], [11.56, -1.96, 24.42], [12.92, 0.39, 2.23], [12.92, 1.96, 4.44], [11.56, 1.18, 6.67], [12.92, 0.39, 8.89], [12.91, 1.98, 11.1], [11.59, 1.13, 13.32], [12.91, 1.98, 15.54], [12.92, 0.39, 17.75], [11.56, 1.18, 19.97], [12.92, 1.96, 22.2], [12.92, 0.39, 24.41], [15.63, 0.39, 2.23], [15.64, 1.96, 4.44], [14.28, 1.17, 6.67], [15.65, 0.39, 8.91], [15.64, 1.97, 11.12], [14.29, 1.16, 13.32], [15.64, 1.97, 15.53], [15.65, 0.39, 17.73], [14.28, 1.17, 19.98], [15.64, 1.96, 22.2], [15.63, 0.39, 24.41], [2.03, 0.98, 13.32]]}, "run_times": ["search for forms and paths on the learned potential PET-MAD, 12 runs (107 to 144 atoms): 2 to 2,574 s each on 8 vCPUs (AMD EPYC, Intel Xeon).", "search for forms and paths on the learned potential PET-MAD, 2 runs (143 to 145 atoms): 315 to 8,449 s each on 16 vCPUs (AMD EPYC).", "force constants on the learned potential PET-MAD, from which DFT's optimiser starts, 6 runs (143 to 144 atoms): 39 to 125 s each on 8 vCPUs (AMD EPYC).", "r²SCAN relaxations of forms, paths and saddles in the DFT code, 6 runs (143 to 144 atoms): 15 to 73 s each on one H100.", "r²SCAN single point, with a search for lower electronic states, in the DFT code, 10 runs (107 to 144 atoms): 41 to 77 s each on one H100.", "PBEsol stresses of the perfect crystal, for its lattice, in the DFT code (1 atoms): 5 s on 16 vCPUs (AMD EPYC).", "PBEsol single point, with a search for lower electronic states, in the DFT code, 4 runs (143 to 144 atoms): 26 to 29 s each on one H100.", "RPBE stresses of the perfect crystal, for its lattice, in the DFT code (1 atoms): 5 s on 16 vCPUs (AMD EPYC).", "RPBE single point, with a search for lower electronic states, in the DFT code, 4 runs (143 to 144 atoms): 26 to 28 s each on one H100.", "r²SCAN single point, with a search for lower electronic states, in the DFT code, 2 runs (108 to 144 atoms): 49 to 61 s each on one H200.", "PBEsol single point, with a search for lower electronic states, in the DFT code (144 atoms): 27 s on one H200.", "RPBE single point, with a search for lower electronic states, in the DFT code (144 atoms): 25 s on one H200.", "r²SCAN relaxations of forms, paths and saddles in the DFT code, 6 runs (107 to 108 atoms): 486 to 1,107 s each on 8 vCPUs (AMD EPYC 9755).", "PBEsol single point, with a search for lower electronic states, in the DFT code, 4 runs (107 to 108 atoms): 189 to 401 s each on 8 vCPUs (AMD EPYC, AMD EPYC 9755).", "RPBE single point, with a search for lower electronic states, in the DFT code, 4 runs (107 to 108 atoms): 219 to 405 s each on 8 vCPUs (AMD EPYC, AMD EPYC 9755)."]}